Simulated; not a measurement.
{"formula": "As2Te2O9", "space_group": "Cc", "property": "dielectric response", "method": {"name": "r²SCAN perturbation theory, at 0 K", "program": "dft", "known_error": "In our tests against measurements, in r²SCAN, electronic permittivities of main-group and closed-shell compounds were typically 4% too high (65 crystals), and static ones under 20 were 4% off (85, mostly measured at room temperature)."}, "notes": ["The indices and the reflectance, at normal incidence, hold well below the gap and above the vibrations, and the polarisability is by Clausius and Mossotti's relation. A single permittivity is a mean over directions, and the single index and the reflectance follow from the mean electronic permittivity. The principal indices are listed lowest first, and the birefringence is their spread.", "Tensors have x along a and y in the plane of a and b, and a Born tensor is that of the atom at its site's listed position, with a row for each direction of the field. An element's sites are numbered in the structure's order.", "The listed frequencies are harmonic, at Γ and transverse, with each degenerate set given once. Stability away from Γ wasn't calculated.", "The static permittivity is for a cell that keeps its shape, so it leaves out any part from a piezoelectric strain.", "The values leave out spin–orbit coupling.", "The remaining notes are on the crystal's structure and ground state.", "The gap in r²SCAN is typically 20 to 30% too narrow, by our tests."], "caution": "Some of these results are doubtful; see the notes after them.", "structure": {"cell": {"a": 5.562, "b": 14.016, "c": 9.927, "beta": 104.42}, "sites": [["As", "4a", 0, 0.0935, 0], ["As", "4a", 0.0626, 0.1878, 0.586], ["Te", "4a", 0.0276, 0.4645, 0.0559], ["Te", "4a", 0.2635, 0.2079, 0.2923], ["O", "4a", 0.0128, 0.1951, 0.4107], ["O", "4a", 0.0156, 0.2067, 0.9474], ["O", "4a", 0.0345, 0.294, 0.6602], ["O", "4a", 0.0881, 0.0924, 0.1769], ["O", "4a", 0.1932, 0.02, 0.9412], ["O", "4a", 0.2073, 0.4481, 0.4397], ["O", "4a", 0.3555, 0.1456, 0.6459], ["O", "4a", 0.3607, 0.3893, 0.1312], ["O", "4a", 0.483, 0.1121, 0.391]], "relaxed_in": "r²SCAN", "starting_structure": "a guess, made by putting other elements into another crystal's structure, and relaxing or resizing it with learned potentials"}, "values": {"static_permittivity": 16.3, "electronic_permittivity": 3.96, "ionic_permittivity": 12.4, "refractive_index": 1.99, "principal_refractive_indices": [1.919, 1.975, 2.076], "birefringence": 0.156, "reflectance_below_the_gap": 0.11, "electronic_polarisability_Å3_per_formula_unit": 22.2, "static_permittivity_tensor": [[20.2, 0, -3.3], [0, 13.8, 0], [-3.3, 0, 14.9]], "electronic_permittivity_tensor": [[4.26, 0, -0.16], [0, 3.9, 0], [-0.16, 0, 3.73]], "born_charges_e": [{"site": "As1", "mean": 4.26, "tensor": [[4.46, -0.91, 0.54], [0.44, 4.59, 1.5], [-0.13, -1.02, 3.72]]}, {"site": "As2", "mean": 3.99, "tensor": [[4.74, -0.63, -1.43], [-0.42, 3.49, -0.51], [-0.27, 1.01, 3.74]]}, {"site": "Te1", "mean": 5.2, "tensor": [[6.72, 0.67, 0.38], [-0.36, 5.43, -1.07], [-0.04, -0.18, 3.44]]}, {"site": "Te2", "mean": 5.41, "tensor": [[4.97, 0.71, -0.76], [1.22, 4.82, 0.46], [-0.69, 0.86, 6.45]]}, {"site": "O1", "mean": -2.03, "tensor": [[-2.21, -0.1, 1.82], [-0.13, -0.92, 0.52], [1.26, 0.22, -2.96]]}, {"site": "O2", "mean": -2.14, "tensor": [[-1.29, 0.59, -0.63], [0.46, -2.86, 1.1], [-0.55, 1.47, -2.26]]}, {"site": "O3", "mean": -2.13, "tensor": [[-2.59, 0.61, 1.29], [0.67, -1.84, -0.52], [1.32, -0.87, -1.97]]}, {"site": "O4", "mean": -2.11, "tensor": [[-1.16, -0.4, -0.7], [-0.44, -2.17, -1.37], [-0.5, -1.25, -2.99]]}, {"site": "O5", "mean": -2.05, "tensor": [[-3.01, 1.39, -0.7], [1.55, -2.01, 0.2], [-0.16, 0.13, -1.13]]}, {"site": "O6", "mean": -2.13, "tensor": [[-3.07, 1.23, 0.45], [1.61, -2.05, -0.33], [0.15, -0.24, -1.27]]}, {"site": "O7", "mean": -2.07, "tensor": [[-3.01, 1.43, 0.08], [0.97, -2.0, -0.1], [0.14, -0.52, -1.21]]}, {"site": "O8", "mean": -2.26, "tensor": [[-3.32, 1.52, 0.16], [1.12, -2.19, 0.09], [-0.17, 0.36, -1.26]]}, {"site": "O9", "mean": -1.95, "tensor": [[-1.24, 0.47, -0.5], [0.33, -2.3, 1.27], [-0.36, 1.24, -2.3]]}], "infrared_active_frequencies_cm-1": [52, 58, 70, 76, 92, 93, 94, 102, 109, 118, 132, 134, 138, 151, 151, 160, 169, 171, 174, 178, 187, 189, 198, 206, 211, 215, 215, 230, 236, 257, 271, 272, 283, 298, 306, 310, 318, 324, 324, 335, 338, 352, 354, 381, 384, 404, 405, 414, 428, 431, 439, 440, 459, 461, 475, 490, 496, 714, 723, 733, 735, 750, 756, 767, 770, 783, 787, 792, 807, 824, 826, 844, 854, 883, 899], "permittivity_that_each_adds": [0.0, 0.24, 0.0, 0.06, 0.03, 0.0, 0.46, 0.19, 0.13, 0.21, 0.2, 0.04, 0.1, 0.05, 0.04, 0.78, 0.53, 0.99, 0.55, 0.19, 0.06, 1.47, 0.34, 0.11, 0.33, 0.14, 0.18, 1.56, 0.01, 0.11, 0.21, 0.0, 0.04, 0.34, 0.0, 0.19, 0.1, 0.01, 0.04, 0.21, 0.13, 0.02, 0.03, 0.23, 0.02, 0.01, 0.04, 0.09, 0.0, 0.0, 0.01, 0.16, 0.0, 0.07, 0.0, 0.0, 0.17, 0.15, 0.05, 0.25, 0.04, 0.16, 0.26, 0.13, 0.02, 0.01, 0.02, 0.0, 0.01, 0.01, 0.0, 0.0, 0.0, 0.01, 0.0], "other_optical_frequencies_cm-1": [], "highest_polar_longitudinal_frequency_cm-1": 902}, "ground_state": {"method": "r²SCAN", "program": "dft", "energy_above_hull_meV_per_atom": 9, "magnetic_order": "none"}, "notes_on_the_results": {"notes": ["The k-mesh may be coarse for the vibrations. It wasn't refined further, since a small error in their forces would change the static permittivity by under 4%.", "Of the 12.4 that the ions add to the mean permittivity, 1.56 comes from the vibration at 230 cm⁻¹ (kinetic energy 66% O, 20% Te and 14% As), 1.47 from that at 189 cm⁻¹ (54% O, 31% Te and 15% As) and 0.99 from that at 171 cm⁻¹ (44% Te, 41% O and 15% As). The lowest vibration that adds 0.1 or more is at 58 cm⁻¹ (37% O, 37% Te and 26% As), and adds 0.24. The polar vibrations' mean frequency, weighted by what each adds and taken over inverse squares, is 169 cm⁻¹.", "The lowest optical vibration's kinetic energy is 40% Te, 34% As and 26% O, and the highest one's 85% O and 14% As."]}, "run_times": {"this_property": ["r²SCAN DFPT Γ-point phonons, permittivity and Born charges with their ground state (26 atoms, 30 k-points, further k-points of its own for the field's response): 1.7 min on 16 vCPUs (Intel Xeon)."]}}